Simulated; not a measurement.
{"film": "amorphous In–Ga oxide (In:Ga = 1:5)", "defect": "an oxygen vacancy", "series": "Oxygen vacancies in amorphous In–Ga oxide (In:Ga = 1:5), from site to site", "method": "Plane-wave PAW DFT in our DFT code, at the one k-point (¼, ¼, ¼) and at the film's own fixed lattice. r²SCAN found the structures, with the middle of a smooth cutoff at 330 eV in the searches and then at 540 eV. HSE06, DD-PBE0 and HISS are single points at those structures, at 510 eV. DD-PBE0 has 1/ε∞ = 0.298 of exact exchange, by the film's calculated ε∞, and HISS is a double range-separated hybrid. An even number of electrons was relaxed without spin, and then tested for a lower magnetic state in r²SCAN, but in the hybrids only at saddles with a narrow gap. \"HSE06, relaxed\" is no single point, but has each structure converged again in HSE06. At each charge DFT relaxed starting structures about the site, and for a full shell that stayed there a learned potential proposed more. The lowest form at the site was taken, which needn't be the lowest in the cell. Where hops were searched, it then settled, step by step, into any lower minimum that it reaches with its electrons kept, either over less than 0.2 eV or, if that minimum is no hop away, by a way no higher than its lowest hop. Values are for the settled form unless they say otherwise. A vacancy lies at that O site of the perfect film which is left over when all O are matched to those by the least movement, so it can move while trapped electrons stay on some of the same metals. An ionised one often settles at another site, and its main level then includes that move. Annealing, which wasn't done, would let an ionised one find lower sites and the glass close up further about it, and so raise its levels. A hop moves an O or H by over 1.5 Å to another site, or changes what an H is bonded to. It keeps any trapped electrons at every minimum and saddle on its way, and in r²SCAN has a barrier back of at least 0.15 eV. Its barrier is r²SCAN's highest saddle over the start, with no zero-point energy or correction for images. Where it has several, those within 0.1 eV of that one were tested too, and some lower ones, as where its prefactor is large. Its rate adds the waiting time over any of them that lengthens the wait by a quarter or more in some method. An untested one may still be the slowest. A rate is along that one way, and counts no time in any minimum but the start. A hop's end may fall further. A single hop may be undone, so these aren't the activation energies of diffusion. Climbing-image nudged elastic bands (NEBs) ran towards the likeliest neighbouring minima. A saddle was sought at each hump, and any that converged was relaxed down both sides, until saddles, or NEBs with no hump, joined the two ends, or a few rounds had run. The lowest hops found are given, with each sort of end in turn. Rates are from harmonic transition-state theory with quantum modes and no thermal expansion, times Skodje and Truhlar's tunnelling factor for a parabolic barrier. A prefactor is one saddle's rate divided by exp(−barrier/kT), so it includes the zero-point energy, which the barrier leaves out. Every method's rate has r²SCAN's prefactor, in which any other mode within 15 cm⁻¹ of zero counts as 15. The modes are the whole cell's, at the lower cutoff. Structures and charges are r²SCAN's. In, Ga and Zn count as bonded to O within 2.65, 2.35 and 2.5 Å, and to H within 2.45, 2.2 and 2.25. A bond to O is broken or made if it passes that by 0.15 Å on both sides. Coordinates are in Å from the O, the vacant site, the H or the middle of two H.", "film's_making": "The film is modelled by 8 cubic, periodic and stoichiometric cells of 180 atoms, with no surface and no hydrogen of their own. A learned potential cooled each from a melt, at 10 K/ps from 1,900 to 700 K, at no pressure. r²SCAN relaxed the cells to zero pressure, though a cube keeps a shear stress of about 1 GPa, and aged them: it put a vacancy (neutral, and +2) or a proton at each O, or a hydride beside each metal atom, relaxed, undid that and relaxed again, and kept any form that was over 0.04 eV lower with no O–O or metal–metal bond. A wider search can still find lower ones. A sputtered or ALD film isn't made so, and its structure may differ.", "known_errors": "At 34 sites r²SCAN's search was repeated with twice the effort and another seed. Of their 50 lowest barriers, 37 stayed within 0.05 eV. The rest moved by a median of 24%, and three several-fold, mostly as the defect began in another form. At the full cutoff and with opposite finite differences, 12 hops' r²SCAN prefactors moved by 0.08 of a decade (root mean square; 20%), but the harmonic approximation itself wasn't tested. Converged again in cells eight times as large, in r²SCAN at the lower cutoff, 61 barriers moved by 0.10 eV (root mean square; 12% of their mean), and most where the defect rearranges the film widely. Nine more had saddles whose filled level lay over r²SCAN's conduction edge or within 0.3 eV of it, and at least four of those ionised. Even with their electrons kept at the defect, the nine fell by 25% on average (17% in HSE06 at those structures), and two by over 75%. At the same structures, 31 r²SCAN barriers differed in VASP by 0.05 eV (root mean square; 6%). Against the RPA at the same structures, 36 barriers of defects with H were on average 12% lower in r²SCAN, and 7 to 8% in HSE06 and DD-PBE0, while HISS's scattered by 12%. For 24 of bare vacancies, the root mean square difference was 5% in HSE06 and DD-PBE0, 10% in r²SCAN and 14% in HISS. ", "lab_check": "We found no measured barrier or rate that is known to be this defect's, so these values are unchecked. Models of films' anneals and transistors' drift that were built on like calculations have missed their tests against measurements.", "cell": {"atoms": "In12 Ga60 O108", "side_Å": 13.06, "film's_density_g/cm³": 5.5}, "site": "cell 4, site 140 (Ga4), an O that was chosen at random, apart from its cell's others", "charges": [{"charge": "+2", "start": {"vacant_O_site_in_the_perfect_film": {"its_metals_(and_how_many_O_each_has)": "Ga at 1.89 Å (4 O), Ga at 1.93 Å (5 O), Ga at 2.06 Å (5 O), Ga at 2.28 Å (5 O)", "Bader_charge_e": -1.36, "electron's_potential_energy_over_the_mean_at_O_eV": 0.18}}, "search": "12 relaxations at neighbouring places, 17 NEBs and 12 saddles", "hops": [{"hop": "the vacancy moves", "saddles_on_the_way": 1, "at_the_highest": "a rearrangement on the way", "film's_change": {"furthest_move": "O by 2.14 Å", "move_over_0.5_Å": "7 O, 2 In and 1 Ga", "bonds_broken": "2 In–O and 7 Ga–O", "bonds_made": "2 In–O and 4 Ga–O"}, "saddle": {"its_unstable_mode_moves_most": "O", "moving_O's_metals": "Ga at 1.85 Å (4 O), Ga at 2.04 Å (6 O), Ga at 2.11 Å (5 O)", "atoms_within_3.5_Å_of_the_moving_O_xyz": "O 0.00 0.00 0.00; Ga 0.71 1.56 -0.71; Ga -2.04 -0.02 -0.05; Ga 0.11 -2.09 0.26; Ga 0.25 0.57 2.30; O -1.70 -1.75 0.66; O -1.65 0.64 1.93; O 1.99 0.75 -1.73; O -2.23 1.87 -0.21; O 2.11 0.46 1.97; O 1.38 -2.41 -1.14; O -2.09 -0.74 -2.10; Ga 1.81 -1.01 -2.27; O 1.54 -2.23 1.46; O 1.36 2.72 0.56; O -0.33 2.60 -1.85; Ga 2.95 -1.01 1.35", "imaginary_wavenumber_cm⁻¹": 84}, "end": {"metals_about_the_emptied_site": "Ga3"}, "end_over_the_start_eV": {"r²SCAN": 0.72, "HSE06": 0.81, "DD-PBE0": 0.9, "HISS": 1.1, "HSE06, relaxed": 0.82}, "barrier_eV": {"r²SCAN": 0.88, "HSE06": 1.01, "DD-PBE0": 1.12, "HISS": 1.37, "HSE06, relaxed": 1.02}, "barrier's_range_across_methods": {"eV": 0.49, "percent_of_their_mean": 46}, "zero-point_change_eV": -0.08, "rates": {"100 °C": {"prefactor_THz": 6.6, "log10_of_the_rate_per_second": {"r²SCAN": 1.0, "HSE06": -0.9, "DD-PBE0": -2.3, "HISS": -5.7, "HSE06, relaxed": -1.0}, "range_in_decades": 6.7}, "250 °C": {"prefactor_THz": 4.2, "log10_of_the_rate_per_second": {"r²SCAN": 4.2, "HSE06": 2.9, "DD-PBE0": 1.8, "HISS": -0.6, "HSE06, relaxed": 2.8}, "range_in_decades": 4.8}, "400 °C": {"prefactor_THz": 3.4, "log10_of_the_rate_per_second": {"r²SCAN": 6.0, "HSE06": 4.9, "DD-PBE0": 4.2, "HISS": 2.3, "HSE06, relaxed": 4.9}, "range_in_decades": 3.7}}}, {"hop": "the vacancy moves", "saddles_on_the_way": 2, "at_the_highest": "a rearrangement on the way", "film's_change": {"furthest_move": "O by 2.18 Å", "move_over_0.5_Å": "5 O and 3 Ga", "bonds_broken": "2 Ga–O", "bonds_made": "4 Ga–O"}, "saddle": {"its_unstable_mode_moves_most": "Ga", "moving_O's_metals": "Ga at 1.90 Å (5 O), Ga at 1.93 Å (5 O)", "atoms_within_3.5_Å_of_the_moving_O_xyz": "O 0.00 0.00 0.00; Ga 0.00 1.08 1.56; Ga -0.18 -1.82 0.60; Ga -2.38 0.10 -0.04; Ga 2.26 0.35 -0.98; O 0.45 -1.18 2.26; O -2.07 -1.64 0.56; O -2.04 1.39 1.32; O 1.89 2.09 -0.64; O 0.20 -2.64 -1.16; O 1.41 -0.14 -2.55; O 1.86 1.16 2.04; O -2.43 0.50 -1.83; O 2.99 -0.84 0.22; O 0.06 3.02 1.10; Ga 0.88 -1.89 -2.71", "imaginary_wavenumber_cm⁻¹": 144}, "end": {"metals_about_the_emptied_site": "Ga3"}, "end_over_the_start_eV": {"r²SCAN": 0.87, "HSE06": 0.93, "DD-PBE0": 0.99, "HISS": 1.16, "HSE06, relaxed": 0.95}, "barrier_eV": {"r²SCAN": 1.03, "HSE06": 1.12, "DD-PBE0": 1.2, "HISS": 1.39, "HSE06, relaxed": 1.14}, "barrier's_range_across_methods": {"eV": 0.35, "percent_of_their_mean": 30}, "zero-point_change_eV": -0.05, "rates": {"100 °C": {"prefactor_THz": 1.6, "log10_of_the_rate_per_second": {"r²SCAN": -1.8, "HSE06": -3.0, "DD-PBE0": -4.0, "HISS": -6.5, "HSE06, relaxed": -3.2}, "range_in_decades": 4.8}, "250 °C": {"prefactor_THz": 1.2, "log10_of_the_rate_per_second": {"r²SCAN": 2.1, "HSE06": 1.3, "DD-PBE0": 0.5, "HISS": -1.3, "HSE06, relaxed": 1.1}, "range_in_decades": 3.4}, "400 °C": {"prefactor_THz": 1.1, "log10_of_the_rate_per_second": {"r²SCAN": 4.3, "HSE06": 3.6, "DD-PBE0": 3.1, "HISS": 1.6, "HSE06, relaxed": 3.5}, "range_in_decades": 2.6}}}, {"hop": "the vacancy moves", "saddles_on_the_way": 1, "film's_change": {"furthest_move": "O by 2.17 Å", "move_over_0.5_Å": "5 O and 3 Ga", "bonds_broken": "1 In–O and 1 Ga–O", "bonds_made": "1 In–O and 3 Ga–O"}, "saddle": {"its_unstable_mode_moves_most": "O", "moving_O's_metals": "Ga at 1.85 Å (4 O), Ga at 1.87 Å (4 O), In at 2.58 Å (5 O)", "atoms_within_3.5_Å_of_the_moving_O_xyz": "O 0.00 0.00 0.00; Ga -1.65 0.20 -0.81; Ga 1.41 1.20 0.24; In 0.69 -1.20 2.17; O 2.33 -0.09 1.35; O -2.40 -1.54 -0.66; O 0.75 2.59 1.20; O -1.43 0.93 -2.48; O -0.57 -2.70 1.41; Ga 0.62 -2.16 -2.23; O 2.31 -1.38 -1.72; O -3.22 0.92 -0.24; O 2.68 1.87 -0.84; O -1.71 1.67 2.52; Ga -2.33 -2.39 1.00", "imaginary_wavenumber_cm⁻¹": 54}, "end": {"metals_about_the_emptied_site": "InGa2"}, "end_over_the_start_eV": {"r²SCAN": 1.21, "HSE06": 1.33, "DD-PBE0": 1.44, "HISS": 1.72, "HSE06, relaxed": 1.34}, "barrier_eV": {"r²SCAN": 1.66, "HSE06": 1.76, "DD-PBE0": 1.85, "HISS": 2.08, "HSE06, relaxed": 1.77}, "barrier's_range_across_methods": {"eV": 0.42, "percent_of_their_mean": 23}, "zero-point_change_eV": -0.06, "rates": {"100 °C": {"prefactor_THz": 12.0, "log10_of_the_rate_per_second": {"r²SCAN": -9.4, "HSE06": -10.7, "DD-PBE0": -11.9, "HISS": -15.1, "HSE06, relaxed": -10.8}, "range_in_decades": 5.7}, "250 °C": {"prefactor_THz": 8.8, "log10_of_the_rate_per_second": {"r²SCAN": -3.1, "HSE06": -4.0, "DD-PBE0": -4.9, "HISS": -7.1, "HSE06, relaxed": -4.1}, "range_in_decades": 4.1}, "400 °C": {"prefactor_THz": 7.8, "log10_of_the_rate_per_second": {"r²SCAN": 0.5, "HSE06": -0.3, "DD-PBE0": -1.0, "HISS": -2.7, "HSE06, relaxed": -0.3}, "range_in_decades": 3.1}}}]}, {"charge": "0", "start": {"vacant_O_site_in_the_perfect_film": {"its_metals_(and_how_many_O_each_has)": "Ga at 1.89 Å (4 O), Ga at 1.93 Å (5 O), Ga at 2.06 Å (5 O), Ga at 2.28 Å (5 O)", "Bader_charge_e": -1.36, "electron's_potential_energy_over_the_mean_at_O_eV": 0.18}, "trapped_electrons": {"of_the_highest_filled_level": "Ga with 3 O has 24% (and gains 0.76 e), Ga with 4 O has 16% (and gains 0.46 e)", "closest_of_those_metals": "Ga–Ga at 2.50 Å, against 2.90 in the perfect film"}}, "search": "13 relaxations at neighbouring places, 11 NEBs and 19 saddles", "ionising": "It can give electrons to the conduction band. In r²SCAN the lowest such way found has its top 0.27 eV over the start. That is only an upper bound, and has no rate, since the band lies well over its true edge at this k-point.", "hops": "None with a converged saddle and its electrons trapped all the way was found within about 3.5 eV, which doesn't show that there is none."}], "note_on_the_runs": "A run of rough relaxations has up to four, with the time of all and the steps of the longest.", "run_times": ["rough r²SCAN relaxations of a search, in our DFT code, 7 runs (179 atoms): 91 to 1,068 s each on 4 vCPUs (AMD EPYC, Intel Xeon).", "rough r²SCAN bands, with their saddles and descents, in our DFT code, 28 runs (179 atoms): 281 to 3,587 s each on 4 vCPUs (AMD EPYC, Intel Xeon).", "r²SCAN saddle search and single point, in our DFT code, 4 runs (179 atoms): 498 to 954 s each on 8 vCPUs (Intel Xeon).", "single points in HSE06, DD-PBE0, HISS, with the search for lower states, in our DFT code, 6 runs (179 atoms): 43 to 50 s each on one H100.", "HSE06 saddle search and single point, in our DFT code, 3 runs (179 atoms): 32 to 58 s each on one H100.", "r²SCAN relaxation and single point, in our DFT code, 3 runs (179 atoms): 487 to 655 s each on 8 vCPUs (Intel Xeon).", "HSE06 relaxation and single point, in our DFT code, 3 runs (179 atoms): 25 to 31 s each on one H100.", "the whole cell's rough r²SCAN force constants, by finite differences, in our DFT code, 4 runs (179 atoms): 211 to 231 s each on one H100."]}